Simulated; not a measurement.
{"formula": "CaCuIn3", "space_group": "I4mm", "property": "plasma frequency and Fermi velocity", "method": {"name": "r²SCAN", "program": "Our DFT code and BoltzTraP2 26.3.1", "known_error": "In our tests on 28 metals, its plasma frequencies missed the measured ones by 13% in the median and were mostly too high, most of all in the magnets Fe and FeSn, at 1.7 and 2.6 times the measured."}, "notes": ["BoltzTraP2 interpolated the bands from 444 irreducible k-points. The sums over the Fermi surface are at 300 K, without spin–orbit coupling. The plasma frequency is Drude's, unscreened. All electrons are taken to have one mean free path λ, which isn't calculated. Correlations that make electrons heavier are left out."], "values": {"plasma_frequency_eV": 5.89, "rms_fermi_velocity_1e5_m_per_s": 9.14, "resistivity_times_mean_free_path_1e-16_ohm_m2": 13.4, "lowest_plasma_frequency_eV": 5.4, "highest_plasma_frequency_eV": 6.12, "resistivity_times_mean_free_path_along_best_axis_1e-16_ohm_m2": 12.9, "resistivity_times_mean_free_path_along_worst_axis_1e-16_ohm_m2": 14.4}, "structure": {"cell": {"a": 4.423, "c": 12.102}, "sites": [["Ca", "2a", 0, 0, 0], ["Cu", "2a", 0, 0, 0.397], ["In", "2a", 0, 0, 0.606], ["In", "4b", 0, 0.5, 0.2742]], "relaxed_in": "r²SCAN", "starting_structure": "a guess, made by putting other elements into a structure that a learned potential had relaxed, and scaling its cell"}, "ground_state": {"method": "r²SCAN", "program": "our DFT code", "energy_above_hull_meV_per_atom": 45, "magnetic_order": "none"}, "repeats": [{"of": "a sum over the Fermi surface", "report": ["Fermi surface at 300 K, on the structure that our DFT code relaxed, by BoltzTraP2 on VASP's bands in r²SCAN without spin–orbit coupling.", "The plasma frequency is 6.12 eV in the ab plane and 5.41 along c, with a root mean square of 5.89. The root-mean-square velocity is 9.15 × 10⁵ m/s. On its own k-mesh and at 300 K, this sum has 0.38 states per eV and atom at the Fermi level.", "With one mean free path for all electrons, the resistivity times that path is 12.9 × 10⁻¹⁶ Ω m² in the ab plane and 14.4 along c, with a harmonic mean of 13.4.", "Each run chooses its own uniform k-mesh, which here has 5,400 points, so part of any difference from another run may be the mesh's."], "run_times": {"this_calculation": ["BoltzTraP2, band interpolation and Boltzmann transport, 3 runs (5 atoms, 3 bands): from 7 s (87 irreducible k-points) to 11 s (444 irreducible k-points) on 4 vCPUs (AMD EPYC), summing to 25 s."]}}], "notes_on_the_results": {"notes": ["The plasma frequency is 6.12 eV in the ab plane and 5.40 along c, with a root mean square of 5.89. On their own k-mesh, these sums have 0.38 states per eV and atom at the Fermi level.", "The resistivity times λ is 12.9 × 10⁻¹⁶ Ω m² in the ab plane and 14.4 along c, with a harmonic mean of 13.4."]}, "run_times": {"this_property": ["Our DFT code, r²SCAN single point with band energies, 4 runs (5 atoms, 400 k-points): from 13 s (bands at 87 k-points) to 56 s (bands at 320 k-points) on 4 vCPUs, summing to 1.9 min.", "Our DFT code, r²SCAN single point with band energies (5 atoms, 400 k-points, bands at 444 k-points): 14 s on 16 vCPUs (Intel Xeon).", "BoltzTraP2, band interpolation and Boltzmann transport, 3 runs (5 atoms, 3 bands): from 8 s (161 irreducible k-points) to 9 s (444 irreducible k-points) on 4 vCPUs (AMD EPYC), summing to 26 s.", "Together these used 13 vCPU-minutes."]}}